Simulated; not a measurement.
{"material": "Fm-3m ZrO₂(111) on Fm-3m LaP(100)", "family": "junctions of semiconductors and insulators", "design": {"substrate": "LaP", "film": "ZrO2 Fm-3m", "fit": 1}, "method": "One abrupt interface between two stoichiometric slabs in vacuum, at 0 K, with the film strained to the substrate. Indices are on the axes of each space group's standard setting. Each crystal was relaxed beforehand in r²SCAN+rVV10 in VASP. The learned potential PET-MAD ranked its faces and endings, and with D3 chose the arrangement, and but for magnetic metals and some other magnets set the film's thinning and inner displacements and each slab's far face, which DFT holds as they are. r²SCAN+rVV10 in our DFT code (PAW, 480 eV, dipole correction) relaxed up to 6 Å on each side of the interface, and the same atoms of each slab alone, for up to three pairs of endings. The values are those of the pair with the highest work of separation less the cost of its two cuts, which is the potential's less what the bare slabs gain in DFT. Band edges are those of the unstrained bulk crystals in HSE06, plus any spin–orbit shift from r²SCAN in VASP, lined up by the atoms' potentials in each slab's middle, and followed to the interface along any field there.", "check_against_measurements": {"summary": "The valence offsets were compared with published measurements on 103 pairs, whatever face was measured, and the conduction offsets on 40, many of them derived from measured gaps. They were 0.91 and 0.93 eV off (root mean square). Half of the valence offsets were within 0.38 eV, but 19 missed by over 1 eV, and the worst by 3.9 eV. Sorted afterwards, those with a face that is said to be made neutral by a partly filled plane, or with a warning of a field, did no better than predicting no change, and those with a gap of over 6 eV were about 1.2 eV off. The work and the dipole are unchecked. About a fifth of the library was added after this comparison: most of its magnets, ordered alloys and semimetals, every crystal of over 24 atoms, and those with Pr, Nd or a noble gas.", "properties": {"valence offset": {"bar": "missed, with a mean error in a change of 0.92 eV, against a bar of 0.35 and 1.76 for predicting no change", "least_change_taken_as_resolved": "0.95 eV"}, "conduction offset": {"bar": "missed, with a mean error in a change of 0.70 eV, against a bar of 0.35 and 1.42 for predicting no change", "least_change_taken_as_resolved": "0.95 eV"}}}, "known_limit": "Our DFT code often warns that a k-mesh, which is shifted off Γ, lacks the crystal's symmetry. For 107 bulk crystals with that warning, the HSE06 gaps were within 0.1 eV of VASP's. Its effect on the slabs is untested.", "warnings": ["Nothing tests how far the two crystals would react in time, or whether this interface could be grown. Other faces, endings or oxygen contents can give very different values."], "caution": "Some of these results are doubtful; see the notes after them.", "substrate": {"formula": "LaP", "space_group": "Fm-3m", "lattice_lengths_A": [6.05, 6.05, 6.05], "face": "(100)", "cells_in_the_ending": 1, "outer_planes_before_relaxing": "LaP, LaP at 3.0 Å", "on_the_relaxed_bare_face": "each element's outermost atom lies at a depth of 0.0 Å for P and 0.0 Å for La", "hse06_gap_eV": 0.07, "r2scan_rvv10_gap_without_spin_orbit_coupling_eV": 0.05, "spin_orbit_coupling_included": true, "bare_ionisation_energy_eV": 3.98, "bare_electron_affinity_eV": 3.91}, "film": {"formula": "ZrO2", "space_group": "Fm-3m", "lattice_lengths_A": [5.081, 5.081, 5.081], "face": "(111)", "cells_in_the_ending": 1, "outer_planes_before_relaxing": "O, Zr at 0.7 Å, O at 1.5 Å, O at 2.9 Å", "on_the_relaxed_bare_face": "each element's outermost atom lies at a depth of 0.0 Å for O and 0.8 Å for Zr", "note": "The lattice lengths are the unstrained crystal's, and the bare levels the strained film's.", "hse06_gap_eV": 5.0, "r2scan_rvv10_gap_without_spin_orbit_coupling_eV": 3.89, "spin_orbit_coupling_included": true, "bare_ionisation_energy_eV": 7.95, "bare_electron_affinity_eV": 2.96}, "fit": "5 cells of ZrO₂(111) on 3 of LaP(100), with [1-21] along [001], in 54.9 Å² and 153 atoms; the film is strained by +1.0% and −2.8% in the plane and +1.1% along its normal", "values": {"valence_offset_eV": -3.56, "conduction_offset_eV": 1.36, "work_of_separation_J_per_m2": 0.83, "shortest_distance_across_A": 2.33, "interface_dipole_eV": 0.41, "alignment": "straddling (type I), with the lower conduction edge in LaP and the higher valence edge in LaP"}, "standard_errors": {}, "definitions": {"valence_offset_eV": "The film's valence edge less the substrate's.", "conduction_offset_eV": "The film's conduction edge less the substrate's.", "work_of_separation_J_per_m2": "The energy to part the interface into two relaxed slabs, with the film still strained.", "shortest_distance_across_A": "The shortest distance between an atom of the substrate and one of the film.", "interface_dipole_eV": "How far joining raises the film's levels against the substrate's, from where a common vacuum level puts them."}, "search": ["the learned potential PET-MAD, with D3's dispersion, relaxed 32 placings, and has a work of separation of 1.05 J/m² for this one", "LaP ends, before relaxing and in one cell of its face, in LaP, LaP at 3.0 Å", "ZrO₂ ends, before relaxing and in one cell of its face, in O, Zr at 0.7 Å, O at 1.5 Å, O at 2.9 Å"], "other_endings": [], "bonding": "shortest distance across 2.33 Å (O–La, the film's atom first); contacts within 1.17 times their covalent radii and 0.7 Å of both atoms' shortest: O–La 7.3 per nm² at 2.33–2.83 Å, Zr–P 3.6 per nm² at 2.83 Å", "structure": {"cell_A": [[4.278, 4.278, 0.0], [-8.556, 4.278, 0.0], [0.0, 0.0, 57.6]], "symbols": "La P La P La P La P La P La P La P La P La P La P La P La P La P La P La P La P La P La P La P La P La P La P La P La P O Zr O O Zr O O Zr O O Zr O O Zr O O Zr O O Zr O O Zr O O Zr O O Zr O O Zr O O Zr O O Zr O O Zr O O Zr O O Zr O O Zr O O Zr O O Zr O O Zr O O Zr O O Zr O O Zr O O Zr O O Zr O O Zr O O Zr O O Zr O O Zr O O Zr O O Zr O O Zr O O Zr O O Zr O O Zr O", "substrate_atoms": 48, "positions_from_the_learned_potential_A": [[-2.14, 6.43, 7.24], [-4.28, 4.29, 7.19], [-4.28, 4.29, 10.19], [-2.14, 6.42, 10.15], [-2.14, 6.42, 13.17], [-4.28, 4.28, 13.17], [-4.28, 4.28, 16.19], [-2.14, 6.42, 16.19], [-2.14, 6.42, 19.22], [-4.28, 4.28, 19.22], [-4.28, 4.28, 22.24], [-2.14, 6.42, 22.24], [-2.14, 6.42, 25.24], [-4.26, 4.26, 25.28], [-4.24, 4.35, 28.45], [-2.19, 6.39, 28.09], [2.14, 2.15, 7.24], [-0.0, 0.01, 7.19], [0.0, 0.01, 10.19], [2.13, 2.14, 10.15], [2.14, 2.14, 13.17], [0.0, 0.0, 13.17], [0.0, 0.0, 16.19], [2.14, 2.14, 16.19], [2.14, 2.14, 19.22], [0.0, 0.0, 19.22], [0.0, 0.0, 22.24], [2.14, 2.14, 22.24], [-6.4, 6.4, 25.25], [-0.01, 0.02, 25.19], [-8.48, 4.29, 28.26], [2.1, 2.19, 28.14], [-2.14, 2.15, 7.24], [-0.0, 4.29, 7.19], [0.0, 4.29, 10.19], [-2.14, 2.14, 10.15], [-2.14, 2.14, 13.17], [0.0, 4.28, 13.17], [0.0, 4.28, 16.19], [-2.14, 2.14, 16.19], [-2.14, 2.14, 19.22], [0.0, 4.28, 19.22], [0.0, 4.28, 22.24], [-2.14, 2.14, 22.24], [-2.15, 2.12, 25.26], [-0.01, 4.26, 25.17], [-0.04, 4.22, 28.17], [-2.15, 2.0, 28.33], [-7.0, 4.32, 50.41], [-4.11, 7.22, 49.59], [-0.43, 0.62, 48.84], [-4.1, 7.23, 47.43], [-0.4, 0.66, 46.67], [-6.96, 4.37, 45.92], [-0.36, 0.7, 44.46], [-6.93, 4.4, 43.71], [-4.08, 7.24, 42.96], [-6.92, 4.4, 41.49], [-4.08, 7.25, 40.74], [-0.38, 0.68, 39.99], [-4.07, 7.26, 38.52], [-0.37, 0.69, 37.77], [-6.93, 4.39, 37.02], [-0.23, 0.75, 35.56], [-6.94, 4.33, 34.83], [-4.33, 7.45, 33.85], [-6.84, 4.61, 32.73], [-4.04, 7.29, 31.8], [0.31, 0.43, 30.61], [-1.01, 2.61, 50.41], [-2.39, 1.23, 49.59], [-3.0, 3.19, 48.84], [-2.38, 1.24, 47.43], [-2.96, 3.23, 46.67], [-0.97, 2.66, 45.92], [-2.93, 3.26, 44.46], [-0.94, 2.69, 43.71], [-2.37, 1.25, 42.96], [-0.93, 2.69, 41.49], [-2.36, 1.26, 40.74], [-2.94, 3.25, 39.99], [-2.36, 1.27, 38.52], [-2.93, 3.26, 37.77], [-0.95, 2.68, 37.02], [-2.86, 3.35, 35.48], [-0.88, 2.7, 34.88], [-2.24, 1.25, 34.15], [-0.88, 2.64, 31.8], [-2.5, 1.5, 31.05], [-3.17, 3.73, 30.76], [2.41, 3.47, 50.41], [1.03, 2.08, 49.59], [0.42, 4.04, 48.84], [1.04, 2.09, 47.43], [0.46, 4.08, 46.67], [2.46, 3.51, 45.92], [0.5, 4.12, 44.46], [2.48, 3.54, 43.71], [1.05, 2.11, 42.96], [2.49, 3.55, 41.49], [1.06, 2.12, 40.74], [0.48, 4.1, 39.99], [1.07, 2.12, 38.52], [0.49, 4.11, 37.77], [2.48, 3.53, 37.02], [0.51, 4.15, 35.63], [2.45, 3.62, 34.89], [1.01, 2.46, 33.81], [2.3, 3.84, 31.72], [1.19, 2.06, 31.69], [0.02, 4.81, 30.41], [-3.57, 5.18, 50.41], [-4.96, 3.79, 49.59], [-5.57, 5.75, 48.84], [-4.95, 3.8, 47.43], [-5.53, 5.79, 46.67], [-3.53, 5.22, 45.92], [-5.49, 5.83, 44.46], [-3.5, 5.25, 43.71], [-4.94, 3.82, 42.96], [-3.5, 5.26, 41.49], [-4.93, 3.83, 40.74], [-5.51, 5.81, 39.99], [-4.92, 3.83, 38.52], [-5.5, 5.82, 37.77], [-3.51, 5.24, 37.02], [-5.51, 5.82, 35.47], [-3.57, 5.22, 34.85], [-4.93, 3.72, 34.1], [-3.41, 5.31, 32.79], [-4.89, 3.9, 32.02], [-5.26, 5.77, 31.04], [-0.15, 6.03, 50.41], [-1.54, 4.65, 49.59], [-2.15, 6.61, 48.84], [-1.53, 4.66, 47.43], [-2.11, 6.65, 46.67], [-0.11, 6.08, 45.92], [-2.07, 6.69, 44.46], [-0.08, 6.11, 43.71], [-1.52, 4.67, 42.96], [-0.07, 6.12, 41.49], [-1.51, 4.68, 40.74], [-2.09, 6.67, 39.99], [-1.5, 4.69, 38.52], [-2.08, 6.68, 37.77], [-0.09, 6.1, 37.02], [-2.19, 6.66, 35.42], [0.08, 6.04, 34.67], [-1.21, 4.55, 33.83], [0.24, 6.23, 32.5], [-1.53, 4.79, 31.75], [-2.04, 6.81, 31.26]], "relaxed_positions_A": [[-2.14, 6.43, 7.24], [-4.28, 4.29, 7.19], [-4.28, 4.29, 10.19], [-2.14, 6.42, 10.15], [-2.14, 6.42, 13.17], [-4.28, 4.28, 13.17], [-4.28, 4.28, 16.19], [-2.14, 6.42, 16.19], [-2.14, 6.42, 19.22], [-4.28, 4.28, 19.22], [-4.28, 4.28, 22.24], [-2.14, 6.42, 22.24], [-2.15, 6.42, 25.26], [-4.29, 4.28, 25.35], [-4.23, 4.35, 28.52], [-2.19, 6.4, 28.17], [2.14, 2.15, 7.24], [-0.0, 0.01, 7.19], [0.0, 0.01, 10.19], [2.13, 2.14, 10.15], [2.14, 2.14, 13.17], [0.0, 0.0, 13.17], [0.0, 0.0, 16.19], [2.14, 2.14, 16.19], [2.14, 2.14, 19.22], [0.0, 0.0, 19.22], [0.0, 0.0, 22.24], [2.14, 2.14, 22.24], [-6.43, 6.4, 25.28], [-0.03, 0.02, 25.22], [-8.55, 4.25, 28.21], [1.98, 2.2, 28.38], [-2.14, 2.15, 7.24], [-0.0, 4.29, 7.19], [0.0, 4.29, 10.19], [-2.14, 2.14, 10.15], [-2.14, 2.14, 13.17], [0.0, 4.28, 13.17], [0.0, 4.28, 16.19], [-2.14, 2.14, 16.19], [-2.14, 2.14, 19.22], [0.0, 4.28, 19.22], [0.0, 4.28, 22.24], [-2.14, 2.14, 22.24], [-2.17, 2.15, 25.27], [-0.0, 4.27, 25.22], [-0.06, 4.33, 28.21], [-2.14, 2.04, 28.4], [-6.88, 4.34, 50.43], [-3.99, 7.24, 49.61], [-0.32, 0.64, 48.86], [-3.98, 7.25, 47.45], [-0.28, 0.68, 46.69], [-6.84, 4.39, 45.94], [-0.24, 0.72, 44.48], [-6.81, 4.42, 43.73], [-3.97, 7.26, 42.98], [-6.8, 4.43, 41.51], [-3.96, 7.27, 40.76], [-0.26, 0.7, 40.01], [-3.95, 7.28, 38.54], [-0.25, 0.71, 37.79], [-6.82, 4.41, 37.04], [-0.16, 0.72, 35.65], [-6.85, 4.54, 34.71], [-4.14, 7.52, 33.87], [-6.72, 4.72, 32.58], [-3.89, 7.28, 31.8], [0.38, 0.29, 30.48], [-0.89, 2.63, 50.43], [-2.28, 1.25, 49.61], [-2.88, 3.21, 48.86], [-2.27, 1.26, 47.45], [-2.85, 3.25, 46.69], [-0.85, 2.68, 45.94], [-2.81, 3.29, 44.48], [-0.82, 2.71, 43.73], [-2.25, 1.27, 42.98], [-0.81, 2.71, 41.51], [-2.25, 1.28, 40.76], [-2.82, 3.27, 40.01], [-2.24, 1.29, 38.54], [-2.82, 3.28, 37.79], [-0.83, 2.7, 37.04], [-2.77, 3.36, 35.52], [-0.75, 2.68, 34.89], [-2.11, 1.27, 34.15], [-0.65, 2.51, 31.81], [-2.34, 1.48, 31.17], [-2.96, 3.65, 30.87], [2.53, 3.49, 50.43], [1.15, 2.1, 49.61], [0.54, 4.06, 48.86], [1.15, 2.11, 47.45], [0.58, 4.11, 46.69], [2.57, 3.53, 45.94], [0.61, 4.14, 44.48], [2.6, 3.56, 43.73], [1.17, 2.13, 42.98], [2.61, 3.57, 41.51], [1.18, 2.14, 40.76], [0.6, 4.13, 40.01], [1.18, 2.14, 38.54], [0.61, 4.13, 37.79], [2.59, 3.55, 37.04], [0.61, 4.22, 35.66], [2.57, 3.64, 34.9], [1.17, 2.28, 34.15], [2.48, 3.72, 31.81], [1.39, 2.04, 31.14], [0.23, 4.65, 30.51], [-3.46, 5.2, 50.43], [-4.84, 3.82, 49.61], [-5.45, 5.77, 48.86], [-4.83, 3.82, 47.45], [-5.41, 5.82, 46.69], [-3.42, 5.24, 45.94], [-5.38, 5.85, 44.48], [-3.39, 5.27, 43.73], [-4.82, 3.84, 42.98], [-3.38, 5.28, 41.51], [-4.81, 3.85, 40.76], [-5.39, 5.84, 40.01], [-4.8, 3.86, 38.54], [-5.38, 5.84, 37.79], [-3.4, 5.27, 37.04], [-5.31, 5.88, 35.53], [-3.41, 5.28, 34.87], [-4.88, 3.79, 34.11], [-3.3, 5.34, 32.81], [-4.76, 3.9, 32.04], [-5.0, 5.68, 30.89], [-0.03, 6.05, 50.43], [-1.42, 4.67, 49.61], [-2.03, 6.63, 48.86], [-1.41, 4.68, 47.45], [-1.99, 6.67, 46.69], [0.01, 6.1, 45.94], [-1.95, 6.71, 44.48], [0.04, 6.13, 43.73], [-1.4, 4.7, 42.98], [0.04, 6.14, 41.51], [-1.39, 4.7, 40.76], [-1.97, 6.69, 40.01], [-1.38, 4.71, 38.54], [-1.96, 6.7, 37.79], [0.03, 6.12, 37.04], [-2.0, 6.64, 35.46], [0.15, 6.09, 34.71], [-1.09, 4.51, 33.83], [0.35, 6.23, 32.56], [-1.37, 4.77, 31.78], [-1.86, 6.78, 31.3]], "largest_force_eV_per_A": 0.058}, "notes_on_the_results": {"warnings": ["r²SCAN all but closes LaP's gap, so its edges are less sure."]}, "run_times": ["structure search with the learned potential PET-MAD and D3 (153 atoms): 348 s on 16 vCPUs (AMD EPYC).", "r²SCAN+rVV10 potentials and edges of a bulk crystal in our DFT code, 2 runs (2 to 3 atoms): 3 to 5 s each on 16 vCPUs (AMD EPYC).", "HSE06 band edges of a bulk crystal in our DFT code, 2 runs (2 to 3 atoms): 6 to 7 s each on 16 vCPUs (AMD EPYC, Intel Xeon).", "r²SCAN+rVV10 relaxation of a slab in our DFT code, 3 runs (48 to 153 atoms): 47 to 1,913 s each on 16 vCPUs (Intel Xeon).", "r²SCAN+rVV10 single point of a slab in our DFT code, 3 runs (48 to 153 atoms): 33 to 191 s each on 16 vCPUs (AMD EPYC, Intel Xeon)."]}